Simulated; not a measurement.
{"series": "AuAl (space group P2_1/m) with any excess held in solution", "what_changes": "the composition", "about": "These values are gathered from the members' own records, and the series may have further members that aren't given here. A pair of members is compared in the methods that have both. The methods disagree on it if two put it in opposite orders, each by more than any stated margin, and it's otherwise too close to tell if one is within that margin. Signs are counted likewise. A percentage is null where the mean size is within the margin. Agreement between methods doesn't show that they're right.", "quantities": [{"quantity": "the activation energy for carrying Al through the bulk, in the direction where it's least, in eV", "methods_and_checks": ["Plane-wave DFT, on the structures of each member's meta-GGA, which began from a learned potential's search. PBEsol and RPBE are single points. An activation energy is the slope of the net transport's Arrhenius plot at 300 °C, with dilute defects in equilibrium, and includes their formation. In a compound a tracer's can be lower. This method missed its lab check. The main method differed from the measured values of 12 energies of vacancies' formation and migration by 12% on average; 5 elements' activation energies of self-diffusion by 3% on average; 5 elements' diffusion coefficients at high temperatures by a factor of 6.9 on average (all too low); 7 tracers' activation energies in compounds by 27% on average (5 too high); and 4 tracers' diffusion coefficients in compounds by a factor of 110 on average (all too low). Those are in Al, Co, Cu, Mo, MoSi2, Ni2Si, Ni3Al, NiAl, TiAl and W, and we found no firm value for Ru, Rh or Ir. Only the compounds' tracers were outside our limits. Compounds were taken as exactly stoichiometric, though a slight excess of one element can move their energies by more than these misses."], "members": [{"member": "0.2 at.% more Au", "note": "For the Au antisite with a vacancy: The potential's search left paths untried or unsettled that might be lower across (100) and across (001).", "r²SCAN": 0.95, "PBEsol": 1.16, "RPBE": 0.75}, {"member": "stoichiometric", "note": "For the Au vacancy: The potential's search left paths untried or unsettled that might be lower across (100) and across (001).", "r²SCAN": 1.51, "PBEsol": 1.65, "RPBE": 1.32}, {"member": "0.2 at.% more Al", "note": "For the Au vacancy: The potential's search left paths untried or unsettled that might be lower across (100) and across (001). For the Al antisite with a vacancy: The potential's search left paths untried or unsettled that might be lower.", "r²SCAN": 0.91, "PBEsol": 1.09, "RPBE": 1.08}], "agreement": {"margin": 0.05, "all methods": {"on_each_member's_sign": {"agree": 3, "disagree": 0}, "on_each_pair's_order": {"agree": 2, "disagree": 1}}, "PBEsol against r²SCAN": {"on_each_member's_sign": {"agree": 3, "disagree": 0}, "on_each_pair's_order": {"agree": 2, "disagree": 0, "too_close_to_tell": 1}, "mean_difference": 0.177, "mean_absolute_difference_as_percent_of_the_mean_size": 15.7, "mean_absolute_difference_in_changes_between_members_as_percent_of_their_mean_size": 11.7}, "RPBE against r²SCAN": {"on_each_member's_sign": {"agree": 3, "disagree": 0}, "on_each_pair's_order": {"agree": 2, "disagree": 0, "too_close_to_tell": 1}, "mean_difference": -0.0733, "mean_absolute_difference_as_percent_of_the_mean_size": 16.6, "mean_absolute_difference_in_changes_between_members_as_percent_of_their_mean_size": 61.7}}}, {"quantity": "the activation energy for carrying Au through the bulk, in the direction where it's least, in eV", "methods_and_checks": ["Plane-wave DFT, on the structures of each member's meta-GGA, which began from a learned potential's search. PBEsol and RPBE are single points. An activation energy is the slope of the net transport's Arrhenius plot at 300 °C, with dilute defects in equilibrium, and includes their formation. In a compound a tracer's can be lower. This method missed its lab check. The main method differed from the measured values of 12 energies of vacancies' formation and migration by 12% on average; 5 elements' activation energies of self-diffusion by 3% on average; 5 elements' diffusion coefficients at high temperatures by a factor of 6.9 on average (all too low); 7 tracers' activation energies in compounds by 27% on average (5 too high); and 4 tracers' diffusion coefficients in compounds by a factor of 110 on average (all too low). Those are in Al, Co, Cu, Mo, MoSi2, Ni2Si, Ni3Al, NiAl, TiAl and W, and we found no firm value for Ru, Rh or Ir. Only the compounds' tracers were outside our limits. Compounds were taken as exactly stoichiometric, though a slight excess of one element can move their energies by more than these misses."], "members": [{"member": "0.2 at.% more Au", "note": "For the Au antisite with a vacancy: The potential's search left paths untried or unsettled that might be lower across (100) and across (001).", "r²SCAN": 0.81, "PBEsol": 1.08, "RPBE": 0.53}, {"member": "stoichiometric", "note": "For the Au vacancy: The potential's search left paths untried or unsettled that might be lower across (100) and across (001).", "r²SCAN": 1.66, "PBEsol": 1.76, "RPBE": 1.4}, {"member": "0.2 at.% more Al", "note": "For the Au vacancy: The potential's search left paths untried or unsettled that might be lower across (100) and across (001). For the Al antisite with a vacancy: The potential's search left paths untried or unsettled that might be lower.", "r²SCAN": 1.06, "PBEsol": 1.21, "RPBE": 0.95}], "agreement": {"margin": 0.05, "all methods": {"on_each_member's_sign": {"agree": 3, "disagree": 0}, "on_each_pair's_order": {"agree": 3, "disagree": 0}}, "PBEsol against r²SCAN": {"on_each_member's_sign": {"agree": 3, "disagree": 0}, "on_each_pair's_order": {"agree": 3, "disagree": 0}, "mean_difference": 0.173, "mean_absolute_difference_as_percent_of_the_mean_size": 14.7, "mean_absolute_difference_in_changes_between_members_as_percent_of_their_mean_size": 20.0}, "RPBE against r²SCAN": {"on_each_member's_sign": {"agree": 3, "disagree": 0}, "on_each_pair's_order": {"agree": 3, "disagree": 0}, "mean_difference": -0.217, "mean_absolute_difference_as_percent_of_the_mean_size": 18.4, "mean_absolute_difference_in_changes_between_members_as_percent_of_their_mean_size": 20.0}}}, {"quantity": "the activation energy for carrying whole formula units through the bulk, in the direction where it's least, in eV", "methods_and_checks": ["Plane-wave DFT, on the structures of each member's meta-GGA, which began from a learned potential's search. PBEsol and RPBE are single points. An activation energy is the slope of the net transport's Arrhenius plot at 300 °C, with dilute defects in equilibrium, and includes their formation. In a compound a tracer's can be lower. This method missed its lab check. The main method differed from the measured values of 12 energies of vacancies' formation and migration by 12% on average; 5 elements' activation energies of self-diffusion by 3% on average; 5 elements' diffusion coefficients at high temperatures by a factor of 6.9 on average (all too low); 7 tracers' activation energies in compounds by 27% on average (5 too high); and 4 tracers' diffusion coefficients in compounds by a factor of 110 on average (all too low). Those are in Al, Co, Cu, Mo, MoSi2, Ni2Si, Ni3Al, NiAl, TiAl and W, and we found no firm value for Ru, Rh or Ir. Only the compounds' tracers were outside our limits. Compounds were taken as exactly stoichiometric, though a slight excess of one element can move their energies by more than these misses."], "members": [{"member": "0.2 at.% more Au", "note": "For the Au antisite with a vacancy: The potential's search left paths untried or unsettled that might be lower across (100) and across (001).", "r²SCAN": 0.82, "PBEsol": 1.08, "RPBE": 0.55}, {"member": "stoichiometric", "note": "For the Au vacancy: The potential's search left paths untried or unsettled that might be lower across (100) and across (001).", "r²SCAN": 1.66, "PBEsol": 1.76, "RPBE": 1.4}, {"member": "0.2 at.% more Al", "note": "For the Au vacancy: The potential's search left paths untried or unsettled that might be lower across (100) and across (001). For the Al antisite with a vacancy: The potential's search left paths untried or unsettled that might be lower.", "r²SCAN": 1.14, "PBEsol": 1.19, "RPBE": 1.2}], "agreement": {"margin": 0.05, "all methods": {"on_each_member's_sign": {"agree": 3, "disagree": 0}, "on_each_pair's_order": {"agree": 3, "disagree": 0}}, "PBEsol against r²SCAN": {"on_each_member's_sign": {"agree": 3, "disagree": 0}, "on_each_pair's_order": {"agree": 3, "disagree": 0}, "mean_difference": 0.137, "mean_absolute_difference_as_percent_of_the_mean_size": 11.3, "mean_absolute_difference_in_changes_between_members_as_percent_of_their_mean_size": 25.0}, "RPBE against r²SCAN": {"on_each_member's_sign": {"agree": 3, "disagree": 0}, "on_each_pair's_order": {"agree": 3, "disagree": 0}, "mean_difference": -0.157, "mean_absolute_difference_as_percent_of_the_mean_size": 16.3, "mean_absolute_difference_in_changes_between_members_as_percent_of_their_mean_size": 39.3}}}]}